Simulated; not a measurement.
{"series": "Adsorption of the compounds MF3 on fluorinated rutile SnO₂(110), with 4.7 terminal F and 4.7 bridging F per nm²", "what_changes": "the central atom M", "about": "These values are gathered from the members' own records, and the series may have further members that aren't given here. A pair of members is compared in the methods that have both. The methods disagree on it if two put it in opposite orders, each by more than any stated margin, and it's otherwise too close to tell if one is within that margin. Signs are counted likewise. A percentage is null where the mean size is within the margin. Agreement between methods doesn't show that they're right.", "quantities": [{"quantity": "adsorption energy, in eV", "methods_and_checks": ["Plane-wave PAW DFT, with one adsorbate in a periodic slab's cell. A learned potential proposed the poses, r²SCAN+rVV10 relaxed the best, and the other functionals took its lowest structure, which they relaxed again on metals and left as it was elsewhere, so another form may be lower in them. Each value is for the lowest structure found in which the adsorbate stays whole, counted from the clean slab and the free adsorbate, and is negative for binding. A member that reacted in every start, or in effect in its lowest structure, is missing. Reactions weren't searched for and no barrier was calculated, so a member with no remark on a lower product may be only metastable too. Members can also differ in their cell, as each one's coverage shows, and unlike surfaces in their slab's thickness and in how fully they're ended."], "members": [{"member": "BF3", "note": "0.8 per nm²; no bond to the surface; its class is unchecked against measurements", "r²SCAN+rVV10": -0.45, "rev-vdW-DF2": -0.27, "RPBE-D3": -0.18, "HSE06-D3": -0.33, "ωB97M-V": -0.41}, {"member": "NF3", "note": "0.8 per nm²; no bond to the surface; its class is unchecked against measurements", "r²SCAN+rVV10": -0.26, "rev-vdW-DF2": -0.16, "RPBE-D3": -0.1, "HSE06-D3": -0.14, "ωB97M-V": -0.22}, {"member": "ClF3", "note": "0.8 per nm²; F bonded to the surface's Sn at 2.15 Å; its class is unchecked against measurements", "r²SCAN+rVV10": -0.53, "rev-vdW-DF2": -0.31, "RPBE-D3": 0.01, "HSE06-D3": -0.3, "ωB97M-V": -0.46}], "agreement": {"margin": 0.05, "all methods": {"on_each_member's_sign": {"agree": 2, "disagree": 0, "too_close_to_tell": 1}, "on_each_pair's_order": {"agree": 1, "disagree": 2}}, "rev-vdW-DF2 against r²SCAN+rVV10": {"on_each_member's_sign": {"agree": 3, "disagree": 0}, "on_each_pair's_order": {"agree": 2, "disagree": 0, "too_close_to_tell": 1}, "mean_difference": 0.167, "mean_absolute_difference_as_percent_of_the_mean_size": 40.3, "mean_absolute_difference_in_changes_between_members_as_percent_of_their_mean_size": 44.4}, "RPBE-D3 against r²SCAN+rVV10": {"on_each_member's_sign": {"agree": 2, "disagree": 0, "too_close_to_tell": 1}, "on_each_pair's_order": {"agree": 1, "disagree": 2}, "mean_difference": 0.323, "mean_absolute_difference_as_percent_of_the_mean_size": 78.2, "mean_absolute_difference_in_changes_between_members_as_percent_of_their_mean_size": 140.7}, "HSE06-D3 against r²SCAN+rVV10": {"on_each_member's_sign": {"agree": 3, "disagree": 0}, "on_each_pair's_order": {"agree": 2, "disagree": 0, "too_close_to_tell": 1}, "mean_difference": 0.157, "mean_absolute_difference_as_percent_of_the_mean_size": 37.9, "mean_absolute_difference_in_changes_between_members_as_percent_of_their_mean_size": 40.7}, "ωB97M-V against r²SCAN+rVV10": {"on_each_member's_sign": {"agree": 3, "disagree": 0}, "on_each_pair's_order": {"agree": 2, "disagree": 0, "too_close_to_tell": 1}, "mean_difference": 0.05, "mean_absolute_difference_as_percent_of_the_mean_size": 12.1, "mean_absolute_difference_in_changes_between_members_as_percent_of_their_mean_size": 11.1}}}]}